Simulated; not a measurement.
{"formula": "FrIn(SeO4)2", "space_group": "P-3", "property": "band gap", "method": {"name": "HSE06, without phonons or spin–orbit coupling, but for the values that name the coupling", "program": "dft", "known_error": "In our tests on crystals other than halides to which it gave 4 to 6 eV, HSE06 missed 14 measured band gaps by 0.4 eV on average, nearly always too narrow, and 28 edges of absorption by as much, either way."}, "notes": ["HSE06's band edges were sought on its k-mesh, at points where the ground state's bands lie at or near their edges, and where its own levels pointed to a narrower gap. So a place that symmetry doesn't fix is usually taken from those bands, and is only rough.", "The change that spin–orbit coupling makes to the gap is from HSE06 made self-consistent with it.", "Coordinates of k are in the reciprocal axes of the conventional cell.", "The remaining notes are on the crystal's structure and ground state.", "Nearly all the compounds of Fr from which the hull is built are copies of like elements' compounds, so a missing competing phase is likelier than usual."], "structure": {"cell": {"a": 5.169, "c": 9.37}, "sites": [["Fr", "1a", 0, 0, 0], ["In", "1b", 0, 0, 0.5], ["Se", "2d", "1/3", "2/3", 0.3044], ["O", "2d", "1/3", "2/3", 0.1316], ["O", "6g", 0.0447, 0.352, 0.3624]], "relaxed_in": "r²SCAN", "starting_structure": "a guess, made by putting other elements into another crystal's structure, with its cell estimated from like compounds, by learned potentials and a fit to DFT's volumes"}, "values": {"band_gap_eV": 4.97, "gap_type": "indirect", "valence_top_at": "A", "conduction_bottom_at": "Γ", "least_direct_gap_eV": 5.13, "least_direct_gap_at": "near k = (0, 0, 0.11)", "band_gap_with_spin_orbit_eV": 4.9, "least_direct_gap_with_spin_orbit_eV": 5.08}, "ground_state": {"method": "r²SCAN", "program": "dft", "energy_above_hull_meV_per_atom": 0, "band_gap_eV": 3.76, "band_gap_with_spin_orbit_eV": 3.71, "magnetic_order": "none"}, "run_times": {"this_property": ["HSE06 single point with band energies (12 atoms, 32 k-points, bands at 1 k-point): 16 s on 16 vCPUs (AMD EPYC).", "HSE06+SOC single point with band energies (12 atoms, 32 k-points, bands at 1 k-point): 3.3 min on 32 vCPUs (AMD EPYC).", "Together these used 1.8 vCPU-hours."]}}